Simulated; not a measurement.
{"series": "Selective deposition: HfCl₄ [hafnium tetrachloride] on a layer of BuSH [butanethiol] on each surface", "what_changes": "the surface", "about": "These values are gathered from the members' own records, and the series may have further members that aren't given here. A pair of members is compared in the methods that have both. The methods disagree on it if two put it in opposite orders, each by more than any stated margin, and it's otherwise too close to tell if one is within that margin. Signs are counted likewise. A percentage is null where the mean size is within the margin. Agreement between methods doesn't show that they're right.", "quantities": [{"quantity": "the whole precursor's adsorption energy on the full layer, in eV", "methods_and_checks": ["Plane-wave PAW DFT on slabs in the DFT code. Learned potentials proposed the structures, r²SCAN+rVV10 converged them, and any other method is a single point on those. Energies have no zero-point terms. Each member has the fastest of its searched reactions, by transition-state theory at 250 °C and 10 Pa, so the sort can change along the series. A product can fall back until its by-product leaves, or until a further step uses it up, which is assumed to take a second. An H atom that splits off an arriving molecule on a metal is assumed not to return. The layer is one packing in a small periodic cell, on an ideal slab, and a missing molecule repeats in every cell. A real layer has a range of gaps, and boundaries and dirt, and can spread aside to make room. A co-reactant can also change it, as by hydrolysing a silane's remaining ligands. So these numbers don't say whether a real film grows. No barrier in a layer has been checked against a measurement. Forty cases on layers were searched again, from another seed and with twice the effort. In r²SCAN+rVV10, 76 bound states moved by 0.06 eV on average (5% of the binding), and three were lower by 0.2 to 0.9 eV. 126 reactions' tops moved by 0.15 eV (13% of their mean distance from the gas's level): 12 were lower by 0.2 to 1.3 eV, and 14 higher by 0.2 to 1.0. So the fastest rate at 250 °C moved over a hundredfold on 17 of 75 faces. Both searches share their potentials and their rules for sites, and can miss the same path. These are calculated steps on ideal slabs, and no forecast of whether or where a film grows, even where the methods agree. A rule that we built on such steps called 22 of 50 published cases of selective deposition rightly (44%), where always saying “no selectivity” gets 25."], "members": [{"member": "Cu₂O(100) with 5.6 bridging OH per nm² (a model of copper's native oxide)", "rev-vdW-DF2": -0.28, "optB88-vdW": -0.44, "HSE06-D3(BJ)": -0.39}, {"member": "Mo(110), with half a layer of O in threefold hollows (2×1)", "r²SCAN+rVV10": -0.5, "rev-vdW-DF2": -0.43, "optB88-vdW": -0.64}, {"member": "Ru(0001), with a quarter layer of O in hcp hollows (2×2)", "r²SCAN+rVV10": -0.36, "rev-vdW-DF2": -0.29, "optB88-vdW": -0.45}, {"member": "Si(100)-(2×1), with one NH₂ and one H on each dimer, and every NH₂ on the same side of the row", "r²SCAN+rVV10": -0.87, "rev-vdW-DF2": -0.75, "optB88-vdW": -0.99, "HSE06-D3(BJ)": -1.08, "ωB97M-V": -0.98}, {"member": "aminated monoclinic HfO₂(001), with 3.8 bridging NH₂ and 3.8 bridging OH per nm²", "r²SCAN+rVV10": -0.35, "rev-vdW-DF2": -0.29, "optB88-vdW": -0.46, "HSE06-D3(BJ)": -0.44, "ωB97M-V": -0.4}, {"member": "amorphous HfO₂ with 6.7 F per nm²", "r²SCAN+rVV10": -1.36, "rev-vdW-DF2": -1.16, "optB88-vdW": -1.35, "HSE06-D3(BJ)": -1.6}, {"member": "amorphous HfO₂ with 6.7 OH per nm²", "r²SCAN+rVV10": -1.5, "rev-vdW-DF2": -1.23, "optB88-vdW": -1.5, "HSE06-D3(BJ)": -1.68, "ωB97M-V": -1.71}, {"member": "amorphous InGaZnO₄ with 6.9 OH per nm²", "r²SCAN+rVV10": -0.52, "rev-vdW-DF2": -0.2, "optB88-vdW": -0.51, "HSE06-D3(BJ)": -0.59}, {"member": "amorphous MoO₃ with 4.1 OH per nm² (a model of molybdenum's native oxide)", "r²SCAN+rVV10": -0.56, "rev-vdW-DF2": -0.4, "optB88-vdW": -0.68, "HSE06-D3(BJ)": -0.43}, {"member": "amorphous Ta₂O₅ with 4.7 OH per nm²", "r²SCAN+rVV10": -1.55, "rev-vdW-DF2": -1.17, "optB88-vdW": -1.43, "HSE06-D3(BJ)": -1.67, "ωB97M-V": -1.71}, {"member": "amorphous TiO₂ with 4.1 OH per nm²", "r²SCAN+rVV10": -2.03, "rev-vdW-DF2": -1.67, "optB88-vdW": -1.89, "HSE06-D3(BJ)": -2.26, "ωB97M-V": -2.22}, {"member": "bare C54-TiSi₂(001)", "r²SCAN+rVV10": -0.4, "rev-vdW-DF2": -0.36, "optB88-vdW": -0.56}, {"member": "bare Co(0001)", "r²SCAN+rVV10": -0.31, "rev-vdW-DF2": -0.25, "optB88-vdW": -0.4}, {"member": "bare Cu(100)", "r²SCAN+rVV10": -0.34, "rev-vdW-DF2": -0.29, "optB88-vdW": -0.45}, {"member": "bare Cu(110)", "rev-vdW-DF2": -0.29, "optB88-vdW": -0.45}, {"member": "bare Cu(111)", "r²SCAN+rVV10": -0.3, "rev-vdW-DF2": -0.29, "optB88-vdW": -0.44}, {"member": "bare NiAl(110)", "rev-vdW-DF2": -0.3, "optB88-vdW": -0.45}, {"member": "bare Pt(111)", "r²SCAN+rVV10": -0.39, "rev-vdW-DF2": -0.32, "optB88-vdW": -0.5}, {"member": "bare Rh(111)", "r²SCAN+rVV10": -0.31, "rev-vdW-DF2": -0.22, "optB88-vdW": -0.38}, {"member": "bare Ru(10-10)", "r²SCAN+rVV10": -0.34, "rev-vdW-DF2": -0.3, "optB88-vdW": -0.46}, {"member": "bare Ta(110)", "r²SCAN+rVV10": -0.41, "optB88-vdW": -0.55}, {"member": "bare TiC(100)", "r²SCAN+rVV10": -2.56, "rev-vdW-DF2": -2.36, "optB88-vdW": -2.54}, {"member": "bare TiN(100)", "rev-vdW-DF2": -0.28, "optB88-vdW": -0.44}, {"member": "bare W(110)", "r²SCAN+rVV10": -0.31, "rev-vdW-DF2": -0.28, "optB88-vdW": -0.43}, {"member": "bare amorphous HfO₂", "r²SCAN+rVV10": -2.68, "rev-vdW-DF2": -2.27, "optB88-vdW": -2.5, "HSE06-D3(BJ)": -2.94, "ωB97M-V": -2.94}, {"member": "bare cubic TaN(100), distorted", "note": "Our TaN(100) has only three planes, which may be too few. ", "rev-vdW-DF2": -0.27, "optB88-vdW": -0.42}, {"member": "dried amorphous SiO₂, with strained, exposed Si and 1.4 free OH per nm²", "r²SCAN+rVV10": -1.05, "rev-vdW-DF2": -0.8, "optB88-vdW": -1.05, "HSE06-D3(BJ)": -1.12, "ωB97M-V": -1.16}, {"member": "hydroxylated hexagonal La₂O₃(0001), with 10.0 OH per nm²", "r²SCAN+rVV10": -0.35, "rev-vdW-DF2": -0.31, "optB88-vdW": -0.48, "HSE06-D3(BJ)": -0.42, "ωB97M-V": -0.39}, {"member": "hydroxylated monoclinic HfO₂(-111), with 2.3 terminal OH and 2.3 bridging OH per nm²", "note": "It binds more strongly beyond a barrier to its entry.", "r²SCAN+rVV10": -1.07, "rev-vdW-DF2": -0.82, "optB88-vdW": -1.08, "HSE06-D3(BJ)": -1.33, "ωB97M-V": -1.25}, {"member": "hydroxylated monoclinic ZrO₂(-111), with 4.5 bridging OH per nm²", "r²SCAN+rVV10": -2.56, "rev-vdW-DF2": -2.16, "optB88-vdW": -2.37, "HSE06-D3(BJ)": -2.98, "ωB97M-V": -2.81}, {"member": "hydroxylated wurtzite ZnO(0001), with 5.6 bridging OH per nm²", "rev-vdW-DF2": -0.29, "optB88-vdW": -0.45, "HSE06-D3(BJ)": -0.4}, {"member": "wurtzite CoO(0001) with 5.7 bridging OH per nm² (a model of cobalt's native oxide)", "note": "On the cobalt oxide, rev-vdW-DF2 and optB88-vdW nearly close the slab's gap (to 0.1 and 0.2 eV, against 0.9 in r²SCAN+rVV10 and 2.6 in HSE06-D3(BJ)), so their values there deserve less trust. For two layers' loss by heat they put the products 0.4 to 1.1 eV (18 to 36%) below r²SCAN+rVV10's, where HSE06-D3(BJ) put them 0.3 eV above.", "rev-vdW-DF2": -0.28, "optB88-vdW": -0.43}]}, {"quantity": "the energy of the fastest reaction's top on the full layer, from the reactants, in eV"}, {"quantity": "the whole precursor's adsorption energy on the layer with one molecule missing, in eV", "methods_and_checks": ["Plane-wave PAW DFT on slabs in the DFT code. Learned potentials proposed the structures, r²SCAN+rVV10 converged them, and any other method is a single point on those. Energies have no zero-point terms. Each member has the fastest of its searched reactions, by transition-state theory at 250 °C and 10 Pa, so the sort can change along the series. A product can fall back until its by-product leaves, or until a further step uses it up, which is assumed to take a second. An H atom that splits off an arriving molecule on a metal is assumed not to return. The layer is one packing in a small periodic cell, on an ideal slab, and a missing molecule repeats in every cell. A real layer has a range of gaps, and boundaries and dirt, and can spread aside to make room. A co-reactant can also change it, as by hydrolysing a silane's remaining ligands. So these numbers don't say whether a real film grows. No barrier in a layer has been checked against a measurement. Forty cases on layers were searched again, from another seed and with twice the effort. In r²SCAN+rVV10, 76 bound states moved by 0.06 eV on average (5% of the binding), and three were lower by 0.2 to 0.9 eV. 126 reactions' tops moved by 0.15 eV (13% of their mean distance from the gas's level): 12 were lower by 0.2 to 1.3 eV, and 14 higher by 0.2 to 1.0. So the fastest rate at 250 °C moved over a hundredfold on 17 of 75 faces. Both searches share their potentials and their rules for sites, and can miss the same path. These are calculated steps on ideal slabs, and no forecast of whether or where a film grows, even where the methods agree. A rule that we built on such steps called 22 of 50 published cases of selective deposition rightly (44%), where always saying “no selectivity” gets 25."], "members": [{"member": "Cu₂O(100) with 5.6 bridging OH per nm² (a model of copper's native oxide)", "r²SCAN+rVV10": -0.41, "rev-vdW-DF2": -0.36, "optB88-vdW": -0.55, "HSE06-D3(BJ)": -0.49}, {"member": "Mo(110), with half a layer of O in threefold hollows (2×1)", "r²SCAN+rVV10": -0.44, "rev-vdW-DF2": -0.38, "optB88-vdW": -0.58}, {"member": "Ru(0001), with a quarter layer of O in hcp hollows (2×2)", "r²SCAN+rVV10": -0.36, "rev-vdW-DF2": -0.34, "optB88-vdW": -0.51}, {"member": "Si(100)-(2×1), with one NH₂ and one H on each dimer, and every NH₂ on the same side of the row", "r²SCAN+rVV10": -1.47, "rev-vdW-DF2": -1.32, "optB88-vdW": -1.56, "HSE06-D3(BJ)": -1.68, "ωB97M-V": -1.64}, {"member": "aminated monoclinic HfO₂(001), with 3.8 bridging NH₂ and 3.8 bridging OH per nm²", "r²SCAN+rVV10": -2.11, "rev-vdW-DF2": -1.74, "optB88-vdW": -2.0, "HSE06-D3(BJ)": -2.43, "ωB97M-V": -2.37}, {"member": "amorphous HfO₂ with 6.7 F per nm²", "r²SCAN+rVV10": -1.22, "rev-vdW-DF2": -0.99, "optB88-vdW": -1.26, "HSE06-D3(BJ)": -1.35, "ωB97M-V": -1.31}, {"member": "amorphous HfO₂ with 6.7 OH per nm²", "r²SCAN+rVV10": -1.71, "rev-vdW-DF2": -1.5, "optB88-vdW": -1.71, "HSE06-D3(BJ)": -1.92, "ωB97M-V": -1.79}, {"member": "amorphous InGaZnO₄ with 6.9 OH per nm²", "r²SCAN+rVV10": -0.98, "rev-vdW-DF2": -0.65, "optB88-vdW": -0.96, "HSE06-D3(BJ)": -1.05}, {"member": "amorphous MoO₃ with 4.1 OH per nm² (a model of molybdenum's native oxide)", "r²SCAN+rVV10": -1.34, "rev-vdW-DF2": -1.12, "optB88-vdW": -1.35, "HSE06-D3(BJ)": -1.32}, {"member": "amorphous Ta₂O₅ with 4.7 OH per nm²", "r²SCAN+rVV10": -1.81, "rev-vdW-DF2": -1.57, "optB88-vdW": -1.83, "HSE06-D3(BJ)": -2.05, "ωB97M-V": -1.93}, {"member": "amorphous TiO₂ with 4.1 OH per nm²", "r²SCAN+rVV10": -2.03, "rev-vdW-DF2": -1.71, "optB88-vdW": -1.91, "HSE06-D3(BJ)": -2.26, "ωB97M-V": -2.18}, {"member": "bare C54-TiSi₂(001)", "note": "It binds more strongly beyond a barrier to its entry.", "r²SCAN+rVV10": -0.4, "rev-vdW-DF2": -0.32, "optB88-vdW": -0.5}, {"member": "bare Co(0001)", "r²SCAN+rVV10": -0.44, "rev-vdW-DF2": -0.38, "optB88-vdW": -0.59}, {"member": "bare Cu(100)", "r²SCAN+rVV10": -0.44, "rev-vdW-DF2": -0.39, "optB88-vdW": -0.59}, {"member": "bare Cu(110)", "r²SCAN+rVV10": -0.49, "rev-vdW-DF2": -0.41, "optB88-vdW": -0.63}, {"member": "bare Cu(111)", "r²SCAN+rVV10": -0.52, "rev-vdW-DF2": -0.45, "optB88-vdW": -0.69}, {"member": "bare NiAl(110)", "r²SCAN+rVV10": -0.38, "rev-vdW-DF2": -0.35, "optB88-vdW": -0.54}, {"member": "bare Pt(111)", "r²SCAN+rVV10": -0.46, "rev-vdW-DF2": -0.35, "optB88-vdW": -0.55}, {"member": "bare Rh(111)", "r²SCAN+rVV10": -0.38, "rev-vdW-DF2": -0.34, "optB88-vdW": -0.52}, {"member": "bare Ru(10-10)", "r²SCAN+rVV10": -0.45, "optB88-vdW": -0.57}, {"member": "bare Ta(110)", "r²SCAN+rVV10": -0.4, "optB88-vdW": -0.55}, {"member": "bare TiC(100)", "r²SCAN+rVV10": -2.95, "rev-vdW-DF2": -2.68, "optB88-vdW": -2.86}, {"member": "bare TiN(100)", "r²SCAN+rVV10": -0.34, "rev-vdW-DF2": -0.28, "optB88-vdW": -0.44}, {"member": "bare W(110)", "r²SCAN+rVV10": -0.44, "optB88-vdW": -0.59}, {"member": "bare cubic TaN(100), distorted", "note": "Our TaN(100) has only three planes, which may be too few. ", "r²SCAN+rVV10": -0.43, "rev-vdW-DF2": -0.38, "optB88-vdW": -0.57}, {"member": "hydroxylated hexagonal La₂O₃(0001), with 10.0 OH per nm²", "r²SCAN+rVV10": -0.56, "rev-vdW-DF2": -0.49, "optB88-vdW": -0.75, "HSE06-D3(BJ)": -0.66, "ωB97M-V": -0.65}, {"member": "hydroxylated monoclinic HfO₂(-111), with 2.3 terminal OH and 2.3 bridging OH per nm²", "r²SCAN+rVV10": -2.05, "optB88-vdW": -1.85, "HSE06-D3(BJ)": -2.37, "ωB97M-V": -2.22}, {"member": "hydroxylated monoclinic ZrO₂(-111), with 4.5 bridging OH per nm²", "r²SCAN+rVV10": -2.77, "rev-vdW-DF2": -2.36, "optB88-vdW": -2.56, "HSE06-D3(BJ)": -3.19, "ωB97M-V": -3.01}, {"member": "hydroxylated wurtzite ZnO(0001), with 5.6 bridging OH per nm²", "r²SCAN+rVV10": -0.86, "rev-vdW-DF2": -0.36, "optB88-vdW": -0.64, "HSE06-D3(BJ)": -1.0, "ωB97M-V": -1.05}, {"member": "wurtzite CoO(0001) with 5.7 bridging OH per nm² (a model of cobalt's native oxide)", "note": "On the cobalt oxide, rev-vdW-DF2 and optB88-vdW nearly close the slab's gap (to 0.1 and 0.2 eV, against 0.9 in r²SCAN+rVV10 and 2.6 in HSE06-D3(BJ)), so their values there deserve less trust. For two layers' loss by heat they put the products 0.4 to 1.1 eV (18 to 36%) below r²SCAN+rVV10's, where HSE06-D3(BJ) put them 0.3 eV above.", "r²SCAN+rVV10": -1.27, "rev-vdW-DF2": -0.77, "optB88-vdW": -1.04, "HSE06-D3(BJ)": -1.55}]}, {"quantity": "the energy of the fastest reaction's top on the layer with one molecule missing, from the reactants, in eV"}]}